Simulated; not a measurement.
{"title": "Diffusion of Cu through IrSi, as an interstitial", "series": ["Cu in silicides, between the sites", "Guests in IrSi, between the sites"], "method": "Plane-wave PAW DFT in our DFT code, in a neutral periodic cell of the ideal crystal, of fixed size, at 0 K, with no zero-point energy or spin–orbit coupling. The learned potential PET-OMat-S 1.0 proposed starting structures, and gives none of the values. r²SCAN relaxed them with quicker settings: a 2×2×2 k-mesh, a smearing of 0.2 eV, coarser grids, larger cores for a host's late metals, and plane waves that fade out around 390 eV. r²SCAN's energies are single points at those structures, on a 6×6×5 mesh (interpolated from a coarser one) with that cutoff at 570 eV and a search for lower electronic and magnetic states, and are extrapolated from a smearing of 0.1 eV to none. PBEsol, RPBE and optB86b-vdW gave single points on the coarse mesh, with spin only where r²SCAN has moments and with those structures stretched to each one's own lattice, and take r²SCAN's correction for the mesh.", "search": "The potential found 10 forms and tried 39 paths between them. r²SCAN then made 15 relaxations, screened the saddles that could matter by single points, and made 4 climbing-image elastic bands, from bent starts. No saddle's vibrations were calculated. The search lets the guest push out a host atom that stays near, but adds no other defect to the ideal crystal. This is diffusion through the perfect lattice, while in a real film grain boundaries are often much faster.", "definitions": "The migration barrier is the highest saddle of the lowest path found on which the guest can travel without end, over the defect's lowest form. The highest saddle over the guest's own element is the solution energy plus the barrier. The guest comes from face-centred cubic Cu. A relaxation volume is by how much the defect would swell the crystal at a fixed shape (which the bulk modulus also assumes), and directions are on the conventional cell's three axes.", "known_errors": "Interstitials' barriers in compounds haven't been checked against measurements. In tests, a final mesh 1.6 times as dense moved 9 barriers by 0.01 eV on average (0.4% of their size, and 0.03 eV at most), and 21 vacancies' formation energies by 0.03 eV on average (1.4% of their size, and 0.13 eV at most). Cells of twice the size moved 14 barriers by 0.09 eV on average (3.0% of their size, and 0.39 eV at most), and 12 vacancies' formation energies by 0.07 eV on average (2.3% of their size, and 0.29 eV at most). VASP in our DFT code's place moved 7 barriers by 0.01 eV on average (0.3% of their size, and 0.02 eV at most), and 4 vacancies' formation energies by 0.01 eV on average (0.3% of their size, and 0.02 eV at most). The search can miss a lower path or form. Of 53 routes that a test searched again, twice as hard and with other potentials, 4 ended with a saddle or a resting form over 0.1 eV lower, and 2 with one that much higher, by up to 23% of the barrier. ", "host": {"name": "IrSi", "structure": "MnP type", "space_group": "Pnma (62)", "r²SCAN lattice constants, Å": [5.54, 3.259, 6.265], "r²SCAN bulk modulus, GPa": 242, "supercell": "96 sites, at least 11.61 Å from their images", "formation energy, eV per atom": {"r²SCAN": -0.73, "PBEsol": -0.73, "RPBE": -0.66, "optB86b-vdW": -0.65}, "r²SCAN mean Bader charges, e": {"Ir": -1.32, "Si": 1.32}, "r²SCAN chemical potentials, in eV from the pure elements'": {"Ir-rich": {"Ir": 0.0, "Si": -1.46}, "Si-rich": {"Ir": -1.46, "Si": 0.0}}}, "values": {"migration barrier, eV": {"r²SCAN": 1.13, "PBEsol": 1.01, "RPBE": 0.98, "optB86b-vdW": 1.09}, "solution energy, eV": {"r²SCAN": 1.6, "PBEsol": 1.59, "RPBE": 1.61, "optB86b-vdW": 1.53}, "highest saddle over the guest's own element, eV": {"r²SCAN": 2.73, "PBEsol": 2.6, "RPBE": 2.59, "optB86b-vdW": 2.62}, "directions": "That barrier is for travel along [0 1 0] or any equivalent.", "migration barrier within the (1 0 0) plane or any equivalent, eV": {"r²SCAN": 1.54, "PBEsol": 1.58, "RPBE": 1.39, "optB86b-vdW": 1.53}, "migration barrier in all three dimensions, eV": {"r²SCAN": 1.62, "PBEsol": 1.58, "RPBE": 1.43, "optB86b-vdW": 1.56}, "agreement": "r²SCAN, PBEsol, RPBE and optB86b-vdW put the migration barrier from 0.98 to 1.13 eV, a spread of 13% of r²SCAN's value."}, "rates": {"about": "Each is log₁₀ of a rate in s⁻¹, as ν exp(−E/kT) with that functional's energy. ν is 4.2 THz, the frequency in a sine-shaped well of the limiting hop's r²SCAN height, length and mass. That leaves out the entropy and the number of equivalent hops, which can add two or more decades, and an error of 0.1 eV is 0.75 decades at 400 °C.", "one interstitial's passages over the highest saddle": {"100 °C": {"r²SCAN": -2.6, "PBEsol": -1.0, "RPBE": -0.6, "optB86b-vdW": -2.1}, "400 °C": {"r²SCAN": 4.2, "PBEsol": 5.1, "RPBE": 5.3, "optB86b-vdW": 4.5}, "800 °C": {"r²SCAN": 7.3, "PBEsol": 7.9, "RPBE": 8.0, "optB86b-vdW": 7.5}}}, "the lowest form, in r²SCAN": {"form": "The guest lies off the sites, 1.92 Å from the nearest.", "guest's nearest atoms' distances, Å": {"Si": [2.2, 2.2, 2.28, 2.29], "Ir": [2.52, 2.52, 2.55, 2.55, 2.57, 2.67]}, "guest's Bader charge, e": -0.25, "guest's Bader volume, Å³": 9.6, "guest's moment, μB": 0.0, "relaxation volume, Å³": 11.5, "atoms around the guest (x y z from it, Å)": "Si 0.14 -1.87 -1.15; Si 0.14 1.87 -1.15; Si -0.71 0.00 2.17; Si 2.29 0.00 -0.07; Ir 1.15 1.86 1.26; Ir 1.15 -1.86 1.26; Ir -1.65 -1.81 0.70; Ir -1.65 1.81 0.70; Ir -1.67 0.00 -1.95; Ir 1.09 0.00 -2.43; Si -3.35 0.00 -0.20"}, "the highest saddle, in r²SCAN": {"on a hop in which": "the guest moves 1.84 Å and an atom of Si moves 1.76 Å", "guest's nearest atoms' distances, Å": {"Si": [2.17, 2.3, 2.79], "Ir": [2.43, 2.45, 2.61, 2.61]}, "guest's Bader charge, e": -0.02, "guest's Bader volume, Å³": 11.2, "guest's moment, μB": 0.0, "relaxation volume, Å³": 12.6, "atoms around the guest (x y z from it, Å)": "Si 0.22 0.56 -2.09; Si -2.00 -1.05 0.45; Ir -0.97 0.70 2.12; Ir 1.92 0.62 1.38; Ir 1.80 -1.22 -1.43; Ir -0.99 -1.43 -1.95; Si 0.08 -2.77 -0.34; Si -1.89 2.10 0.34; Si 0.77 -1.00 2.79; Ir 1.78 2.28 -1.40; Ir -1.00 2.49 -1.91; Ir 1.84 -2.56 1.30; Ir -0.95 -2.72 1.87"}, "path": {"about": "Energies here are r²SCAN's with the quicker settings, over form A, which is the lowest with the final ones. These hops can be repeated without end, and each round advances the guest by 3.26 Å along [0 1 0] on average.", "forms": {"A": {"energy, eV": 0.0, "form": "The guest lies off the sites, 1.92 Å from the nearest."}, "B": {"energy, eV": 0.97, "form": "The guest is on a site of Si, 0.3 Å from its centre. An atom of Si lies off the sites, 2.14 Å from the guest."}}, "hops": [{"from": "A", "to": "B", "in which": "the guest moves 1.84 Å and an atom of Si moves 1.76 Å", "top, eV": 1.11}, {"from": "B", "to": "A", "in which": "the guest moves 1.84 Å and an atom of Si moves 1.76 Å", "top, eV": 1.11}]}, "run_times": ["r²SCAN relaxation of the perfect supercell, in our DFT code (96 atoms): 40 s on 16 vCPUs (AMD EPYC).", "r²SCAN single points at the full cutoff, on the fine mesh with a search for lower electronic states, and on the coarse mesh, in our DFT code, 6 runs (96 to 97 atoms): 31 to 41 s each on one H100.", "single points in PBEsol, RPBE, optB86b-vdW, in our DFT code, 2 runs (96 to 97 atoms): 12 to 39 s each on one H100.", "relaxations of a reference crystal or molecule in each functional, in our DFT code, 8 runs (1 to 8 atoms): 6 to 105 s each on 8 vCPUs (AMD EPYC).", "a search for forms and paths with the learned potential PET-OMat-S 1.0, which only proposes structures (97 atoms): 668 s on 8 vCPUs (AMD EPYC).", "a stretch of the search for the lowest path, which is many r²SCAN relaxations and elastic bands, in our DFT code (97 atoms): 101 s on one H100."]}